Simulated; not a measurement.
{"material": "Fm-3m Co₂FeSi(110) on Pm-3m SrTiO₃(110)", "family": "metals on semiconductors and insulators", "design": {"substrate": "SrTiO3", "film": "Co2FeSi", "fit": 1}, "method": "One abrupt interface between two stoichiometric slabs in vacuum, at 0 K, with the film strained to the substrate. Indices are on the axes of each space group's standard setting. Each crystal was relaxed beforehand in r²SCAN+rVV10 in VASP. The learned potential PET-MAD ranked its faces and endings, and with D3 chose the arrangement, and but for magnetic metals and some other magnets set the film's thinning and inner displacements and each slab's far face, which DFT holds as they are. r²SCAN+rVV10 in our DFT code (PAW, 480 eV, dipole correction) relaxed up to 6 Å on each side of the interface, and the same atoms of each slab alone, for up to three pairs of endings. The values are those of the pair with the highest work of separation less the cost of its two cuts, which is the potential's less what the bare slabs gain in DFT. Band edges are those of the unstrained bulk crystals in HSE06, plus any spin–orbit shift from r²SCAN in VASP, lined up by the atoms' potentials in each slab's middle, and followed to the interface along any field there.", "check_against_measurements": {"summary": "The barriers were compared with published measurements on 249 pairs, whatever face was measured and with a pair's two barriers related by its measured gap, and were 0.45 eV off for electrons and 0.53 for holes (root mean square), with the largest misses on wide gaps. Their differences between two substrates under one metal beat predicting none, though for electrons only narrowly without the gaps of over 5 eV, but those between two metals on one substrate didn't: they were 0.44 eV off against 0.38, though 70% of those measured at 0.2 eV or more had the right sign. The works were compared with those of 62 pairs, mostly from liquid drops on ceramics or glass and then raised by 28% (the median by which the solid metals' calculated surface energies exceed their liquids' measured surface tensions), and were 0.76 J/m² too high on average, most of all on nitrides, SiC and diamond, and their differences were worse than predicting none (1.04 against 0.54 J/m²). The dipole is unchecked. Where two metals' barriers were calculated to differ by 0.65 eV or more, the measured difference was typically a third of that, so a ranking of metals is the calculation's, and may not hold in real contacts. The 25 electron barriers that were calculated at 0.6 eV or less, with 1.5 eV or more for holes, were 0.5 eV too low on average. About a fifth of the library was added after this comparison: most of its magnets, ordered alloys and semimetals, every crystal of over 24 atoms, and those with Pr, Nd or a noble gas. Eleven electron barriers with those metals, seven of them Cr's, were then 0.77 eV off, or 0.43 without Cr on BN, which was 2.2 eV too low. Three more were stopped unfinished.", "properties": {"electron barrier": {"bar": "missed, with an error in a change of substrate of 0.63 eV, against a bar of 0.40 and 1.31 for predicting no change", "least_change_taken_as_resolved": "0.65 eV"}, "hole barrier": {"bar": "missed, with an error in a change of substrate of 0.80 eV, against a bar of 0.40 and 1.71 for predicting no change", "least_change_taken_as_resolved": "0.8 eV"}}, "failed": {"a barrier's change between two metals on one substrate": "an error of 0.44 eV, against a bar of 0.40 and 0.38 for predicting no change", "work of separation": "an error in a change of 1.04 J/m², against a bar of 0.45 and 0.54 for predicting no change"}}, "known_limit": "Against measurements of liquid metals on crystals with a gap, this method's works of separation did worse than predicting no change. They are those of ideal, clean faces, and can be many times the measured ones, above all on diamond, SiC and nitrides.", "warnings": ["r²SCAN often makes a magnetic metal's moments too large, as it may Co₂FeSi's.", "Nothing tests how far the two crystals would react in time, or whether this interface could be grown. Other faces, endings or oxygen contents can give very different values."], "caution": "Some of these results are doubtful; see the notes after them.", "substrate": {"formula": "SrTiO3", "space_group": "Pm-3m", "lattice_lengths_A": [3.902, 3.902, 3.902], "face": "(110)", "cells_in_the_ending": 1, "outer_planes_before_relaxing": "O, SrTiO at 1.4 Å, O₂ at 2.8 Å (the cut goes through a plane of O₂, and leaves it partly filled, with O)", "on_the_relaxed_bare_face": "each element's outermost atom lies at a depth of 0.0 Å for O, 1.0 Å for Ti and 1.0 Å for Sr", "hse06_gap_eV": 3.34, "r2scan_rvv10_gap_without_spin_orbit_coupling_eV": 2.27, "spin_orbit_coupling_included": true, "bare_ionisation_energy_eV": 7.16, "bare_electron_affinity_eV": 3.83}, "film": {"formula": "Co2FeSi", "space_group": "Fm-3m", "lattice_lengths_A": [5.587, 5.587, 5.587], "face": "(110)", "cells_in_the_ending": 1, "outer_planes_before_relaxing": "Co₂FeSi, Co₂FeSi at 2.0 Å", "on_the_relaxed_bare_face": "each element's outermost atom lies at a depth of 0.0 Å for Si, 0.0 Å for Fe and 0.1 Å for Co", "note": "The lattice lengths are the unstrained crystal's, and the bare levels the strained film's.", "bare_work_function_eV": 4.98}, "fit": "1 cell of Co₂FeSi(110) on 1 of SrTiO₃(110), with [1-10] along [001], in 21.5 Å² and 59 atoms; the film is strained by −1.2% and −1.2% in the plane and +1.4% along its normal", "values": {"electron_barrier_eV": 0.23, "hole_barrier_eV": 3.11, "work_of_separation_J_per_m2": 1.36, "shortest_distance_across_A": 1.89, "interface_dipole_eV": 0.92}, "standard_errors": {"electron_barrier_eV": 0.2, "hole_barrier_eV": 0.2, "interface_dipole_eV": 0.2}, "definitions": {"electron_barrier_eV": "The substrate's conduction edge less the Fermi level.", "hole_barrier_eV": "The Fermi level less the substrate's valence edge.", "work_of_separation_J_per_m2": "The energy to part the interface into two relaxed slabs, with the film still strained.", "shortest_distance_across_A": "The shortest distance between an atom of the substrate and one of the film.", "interface_dipole_eV": "How far joining raises the film's levels against the substrate's, from where a common vacuum level puts them.", "standard_errors": "Rough allowances for tied endings, a field in a slab, charge in r²SCAN's bands or a semimetal's gap on the k-mesh. They aren't statistical, and leave out the method's own error."}, "search": ["the learned potential PET-MAD, with D3's dispersion, relaxed 32 placings, and has a work of separation of 1.71 J/m² for this one", "SrTiO₃ ends, before relaxing and in one cell of its face, in O, SrTiO at 1.4 Å, O₂ at 2.8 Å (the cut goes through a plane of O₂, and leaves it partly filled, with O)", "Co₂FeSi ends, before relaxing and in one cell of its face, in Co₂FeSi, Co₂FeSi at 2.0 Å", "the potential has no spin, and was given Ni in place of Co and Cr in place of Fe", "in the search, magnetic Co₂FeSi kept its bulk's structure throughout"], "other_endings": [], "bonding": "shortest distance across 1.89 Å (Fe–O, the film's atom first); contacts within 1.17 times their covalent radii and 0.7 Å of both atoms' shortest: Fe–O 4.6 per nm² at 1.89 Å, Co–Sr 4.6 per nm² at 3.24 Å", "magnetism": ["bulk Co₂FeSi is ferromagnetic, with 1.5 µB on Co and 3.1 µB on Fe and 6.0 µB for each formula unit, which came lowest from 10 collinear starts in VASP's r²SCAN before it was relaxed, by 186 meV for each magnetic atom; longer and non-collinear orders weren't tried, and the real crystal's may differ", "in our DFT code's spheres, which differ from VASP's, its magnetic atoms nearest the interface have 1.3 to 1.5 µB on Co and 2.9 µB on Fe, against 1.4 µB on Co and 3.1 µB on Fe at the bare face; inside the slab they have 1.4 µB on Co and 3.0 µB on Fe", "with spins started as in the bulk, the joined cell has 33.9 µB, and its parts 34.3"], "moments_of_the_structures_atoms_bohr_magnetons": [-0.0, -0.0, -0.0, -0.0, -0.0, -0.0, -0.0, -0.0, 0.0, 0.0, 0.0, -0.0, -0.0, 0.0, 0.0, 0.0, -0.0, -0.0, 0.0, 0.0, 0.0, -0.0, -0.0, 0.0, 0.0, 0.0, 0.0, -0.0, -0.0, 0.0, 0.0, -0.01, 0.01, 0.01, 0.04, 1.55, 1.55, 3.08, -0.06, 1.46, 1.46, 3.01, -0.02, 1.44, 1.43, 3.03, -0.02, 1.44, 1.44, 3.01, -0.02, 1.3, 1.34, 2.97, -0.02, 1.48, 1.27, 2.86, -0.04], "structure": {"cell_A": [[3.902, 0.0, 0.0], [0.0, 5.518, 0.0], [0.0, 0.0, 44.8]], "symbols": "O Sr Ti O O O Sr Ti O O O Sr Ti O O O Sr Ti O O O Sr Ti O O O Sr Ti O O O Sr Ti O O Co Co Fe Si Co Co Fe Si Co Co Fe Si Co Co Fe Si Co Co Fe Si Co Co Fe Si", "substrate_atoms": 35, "positions_from_the_learned_potential_A": [[1.95, 4.44, 7.12], [0.0, 0.07, 8.2], [1.95, 3.03, 8.14], [0.0, 2.6, 8.02], [1.95, 1.2, 9.43], [1.95, 3.96, 9.69], [0.0, 2.79, 10.97], [1.95, 0.07, 10.92], [0.0, 5.5, 10.93], [1.95, 4.14, 12.31], [1.95, 1.38, 12.31], [0.0, 0.0, 13.69], [1.95, 2.76, 13.69], [0.0, 2.76, 13.69], [1.95, 1.38, 15.07], [1.95, 4.14, 15.07], [0.0, 2.76, 16.45], [1.95, 0.0, 16.45], [0.0, 0.0, 16.45], [1.95, 4.14, 17.83], [1.95, 1.38, 17.83], [0.0, 0.0, 19.21], [1.95, 2.76, 19.21], [0.0, 2.76, 19.21], [1.95, 1.41, 20.68], [1.95, 4.17, 20.56], [3.9, 2.76, 21.93], [1.94, 0.02, 21.97], [0.01, 5.48, 22.0], [1.95, 3.92, 23.22], [1.95, 1.15, 23.54], [0.0, 5.5, 24.7], [1.95, 2.83, 24.67], [0.0, 2.62, 24.73], [1.95, 4.31, 25.82], [1.95, 0.1, 37.68], [1.95, 2.85, 37.68], [3.9, 1.47, 37.68], [3.9, 4.23, 37.68], [3.9, 2.85, 35.68], [3.9, 0.1, 35.68], [1.95, 4.23, 35.68], [1.95, 1.47, 35.68], [1.95, 0.1, 33.68], [1.95, 2.85, 33.68], [3.9, 1.47, 33.68], [3.9, 4.23, 33.68], [3.9, 2.85, 31.68], [3.9, 0.1, 31.68], [1.95, 4.23, 31.68], [1.95, 1.47, 31.68], [1.95, 0.1, 29.68], [1.95, 2.85, 29.68], [3.9, 1.47, 29.68], [3.9, 4.23, 29.68], [3.9, 2.85, 27.67], [3.9, 0.1, 27.67], [1.95, 4.23, 27.67], [1.95, 1.47, 27.67]], "relaxed_positions_A": [[1.95, 4.44, 7.12], [0.0, 0.07, 8.2], [1.95, 3.03, 8.14], [0.0, 2.6, 8.02], [1.95, 1.2, 9.43], [1.95, 3.96, 9.69], [0.0, 2.79, 10.97], [1.95, 0.07, 10.92], [0.0, 5.5, 10.93], [1.95, 4.14, 12.31], [1.95, 1.38, 12.31], [0.0, 0.0, 13.69], [1.95, 2.76, 13.69], [0.0, 2.76, 13.69], [1.95, 1.38, 15.07], [1.95, 4.14, 15.07], [0.0, 2.76, 16.45], [1.95, 0.0, 16.45], [0.0, 0.0, 16.45], [1.95, 4.14, 17.83], [1.95, 1.38, 17.83], [0.0, 0.0, 19.21], [1.95, 2.76, 19.21], [0.0, 2.76, 19.21], [1.95, 1.42, 20.68], [1.95, 4.18, 20.53], [3.9, 2.74, 21.92], [1.95, 0.01, 21.98], [0.0, 5.48, 21.98], [1.95, 3.89, 23.15], [1.95, 1.11, 23.55], [-0.0, 5.52, 24.78], [1.95, 2.85, 24.64], [0.0, 2.61, 24.69], [1.95, 4.29, 25.77], [1.95, 0.18, 37.83], [1.95, 2.94, 37.83], [3.9, 1.56, 37.83], [3.9, 4.32, 37.83], [3.9, 2.94, 35.82], [3.9, 0.18, 35.82], [1.95, 4.32, 35.82], [1.95, 1.56, 35.82], [1.95, 0.18, 33.82], [1.95, 2.94, 33.82], [3.9, 1.56, 33.82], [3.9, 4.32, 33.82], [3.9, 2.94, 31.86], [3.9, 0.17, 31.86], [1.95, 4.31, 31.83], [1.95, 1.56, 31.82], [1.95, 0.16, 29.88], [1.95, 2.96, 29.85], [3.9, 1.58, 29.88], [3.9, 4.31, 29.81], [3.9, 2.87, 27.93], [3.9, 0.22, 28.02], [1.95, 4.36, 27.66], [1.95, 1.51, 27.9]], "largest_force_eV_per_A": 0.071}, "notes_on_the_results": {"warnings": ["SrTiO₃'s bare levels, and so the dipole, are those of its partly filled plane, and may be far from a real surface's. So may the line-up, where the crystals hardly bond.", "The Fermi level has reached r²SCAN's own conduction band, whose carriers hold it back, so the barriers are less sure. The edges are read just behind the relaxed atoms."]}, "run_times": ["structure search with the learned potential PET-MAD and D3 (59 atoms): 133 s on 16 vCPUs (Intel Xeon).", "r²SCAN+rVV10 potentials and edges of a bulk crystal in our DFT code (5 atoms): 4 s on 16 vCPUs (AMD EPYC).", "HSE06 band edges of a bulk crystal in our DFT code (5 atoms): 5 s on 16 vCPUs (Intel Xeon).", "r²SCAN+rVV10 relaxation of a slab in our DFT code, 3 runs (24 to 59 atoms): 40 to 1,778 s each on 16 vCPUs (AMD EPYC, Intel Xeon).", "r²SCAN+rVV10 single point of a slab in our DFT code, 3 runs (24 to 59 atoms): 24 to 200 s each on 16 vCPUs (AMD EPYC, Intel Xeon)."]}